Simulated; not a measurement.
{"material": "amorphous Si₉₅Sc₅ oxynitride with 8% N", "family": "silicate, aluminate and oxynitride glasses", "design": {"Al": 0, "Mg": 0, "Sr": 0, "La": 0, "Y": 0, "Sc": 5, "Ta": 0, "Ti": 0, "nitrogen": 8}, "nominal_atomic_percent": {"Si": 32.77, "Sc": 1.73, "O": 60.27, "N": 5.24}, "method": "One small cell of this glass, which a learned potential quenched from the melt. r²SCAN in the DFT code relaxed the atoms without spin, in a cell whose volume the potential had set, and HSE06 was run on the result. A gap lies between a cell's highest filled and lowest empty levels at Γ, so tail and defect states count. The formation energy is from the elements' crystals and O₂ and N₂ molecules, with no correction. The quench is many orders of magnitude faster than any real melt's, and the glass has no hydrogen or pores, so a deposited film may be denser or lighter. This composition may crystallise, unmix or lose nitrogen when it is really melted.", "check_against_measurements": "None of these values has been checked against measurements.", "atoms_in_the_cell": {"N": 4, "O": 49, "Sc": 2, "Si": 26}, "shows_crystalline_order": false, "formation_energy_ev_per_atom": -2.774, "r2scan_gap_ev": 4.236, "hse06_gap_ev": 5.264, "relaxation": {"converged": true, "steps": 7, "energy_change_ev": -0.102, "largest_force_left_ev_per_angstrom": 0.048}, "structure_from_the_learned_potential": {"cubic_cell_side_angstrom": 10.536, "positions_angstrom": {"N": [[9.97, 3.693, 0.75], [8.948, 3.306, 4.38], [3.14, 10.325, 2.253], [1.362, 8.892, 10.328]], "O": [[0.316, 5.043, 3.943], [7.999, 7.544, 2.355], [7.461, 10.075, 2.224], [8.87, 1.979, 6.784], [0.066, 5.272, 9.117], [1.799, 3.351, 2.704], [5.843, 6.741, 3.583], [8.968, 1.651, 1.748], [9.513, 8.941, 0.921], [2.921, 8.945, 8.064], [1.444, 9.605, 4.329], [2.351, 6.655, 9.147], [4.276, 5.649, 7.127], [4.271, 0.645, 7.498], [10.368, 10.151, 8.592], [5.544, 1.036, 3.175], [5.749, 6.121, 0.138], [5.269, 7.628, 5.954], [10.014, 9.587, 6.131], [2.708, 5.489, 2.563], [6.939, 5.763, 7.149], [4.068, 3.48, 1.268], [10.429, 1.195, 4.752], [6.479, 1.993, 7.823], [3.63, 8.19, 3.871], [4.106, 8.211, 10.38], [2.179, 4.362, 7.821], [1.349, 8.178, 2.311], [10.502, 6.513, 0.826], [7.25, 5.088, 2.047], [8.581, 1.921, 9.457], [0.277, 1.109, 0.109], [1.812, 0.367, 6.501], [8.269, 5.469, 10.123], [7.979, 10.335, 7.832], [6.077, 9.308, 4.275], [2.676, 4.603, 5.173], [7.769, 0.82, 4.608], [6.829, 8.53, 0.195], [5.043, 1.205, 0.66], [5.686, 7.561, 8.484], [8.345, 5.932, 4.299], [9.074, 7.882, 7.935], [2.096, 4.502, 0.03], [6.416, 3.544, 0.127], [4.399, 2.754, 9.202], [9.758, 5.159, 6.372], [2.197, 0.634, 9.089], [4.247, 3.093, 6.638]], "Sc": [[8.772, 5.974, 7.831], [10.134, 2.893, 2.731]], "Si": [[2.812, 10.535, 7.726], [6.908, 5.042, 0.47], [9.425, 4.844, 4.851], [9.867, 5.2, 0.084], [4.469, 0.624, 2.048], [1.891, 4.717, 3.777], [0.405, 8.103, 1.001], [5.588, 6.61, 7.16], [1.725, 5.188, 9.123], [7.952, 8.804, 1.374], [6.792, 0.044, 3.606], [5.609, 7.644, 10.079], [2.67, 4.217, 1.496], [5.147, 7.981, 4.402], [7.977, 1.419, 8.025], [8.93, 1.837, 5.166], [7.337, 6.311, 3.122], [4.879, 2.121, 7.775], [3.344, 4.435, 6.674], [2.707, 8.191, 9.508], [0.883, 10.464, 9.754], [2.44, 9.101, 3.145], [5.001, 2.758, 0.146], [9.492, 2.089, 0.279], [0.675, 10.442, 5.434], [9.334, 9.418, 7.619]]}}, "structure_relaxed_by_dft": {"cubic_cell_side_angstrom": 10.536, "positions_angstrom": {"N": [[9.963, 3.673, 0.738], [9.0, 3.296, 4.378], [3.171, 10.302, 2.234], [1.361, 8.888, 10.322]], "O": [[0.318, 5.09, 3.937], [7.989, 7.488, 2.305], [7.483, 10.052, 2.219], [8.846, 1.987, 6.795], [0.075, 5.271, 9.119], [1.783, 3.37, 2.695], [5.84, 6.739, 3.588], [8.956, 1.641, 1.743], [9.522, 8.928, 0.924], [2.946, 8.943, 8.088], [1.444, 9.639, 4.299], [2.379, 6.652, 9.184], [4.28, 5.679, 7.11], [4.249, 0.661, 7.512], [10.351, 10.173, 8.591], [5.583, 1.051, 3.145], [5.78, 6.145, 0.122], [5.271, 7.674, 5.948], [10.004, 9.559, 6.139], [2.719, 5.503, 2.576], [6.939, 5.798, 7.13], [4.076, 3.508, 1.284], [10.427, 1.175, 4.777], [6.464, 1.992, 7.837], [3.622, 8.182, 3.874], [4.119, 8.215, 10.413], [2.19, 4.382, 7.819], [1.364, 8.156, 2.309], [10.511, 6.498, 0.836], [7.22, 5.052, 2.059], [8.566, 1.889, 9.458], [0.269, 1.093, 0.152], [1.81, 0.31, 6.513], [8.282, 5.473, 10.136], [7.958, 10.316, 7.815], [6.065, 9.314, 4.226], [2.665, 4.596, 5.172], [7.788, 0.808, 4.616], [6.84, 8.558, 0.172], [5.011, 1.231, 0.652], [5.665, 7.591, 8.475], [8.326, 5.912, 4.302], [9.067, 7.879, 7.964], [2.095, 4.499, 0.037], [6.409, 3.564, 0.104], [4.382, 2.777, 9.203], [9.756, 5.169, 6.368], [2.186, 0.629, 9.102], [4.249, 3.109, 6.644]], "Sc": [[8.761, 5.982, 7.811], [10.136, 2.815, 2.721]], "Si": [[2.802, 10.528, 7.747], [6.918, 5.054, 0.475], [9.435, 4.85, 4.848], [9.878, 5.186, 0.085], [4.489, 0.614, 2.048], [1.878, 4.736, 3.775], [0.41, 8.09, 0.996], [5.59, 6.652, 7.148], [1.729, 5.194, 9.131], [7.956, 8.777, 1.363], [6.81, 0.053, 3.587], [5.621, 7.666, 10.072], [2.667, 4.239, 1.514], [5.152, 7.989, 4.387], [7.96, 1.392, 8.022], [8.937, 1.838, 5.182], [7.318, 6.283, 3.12], [4.862, 2.128, 7.782], [3.351, 4.458, 6.67], [2.728, 8.197, 9.529], [0.871, 10.465, 9.758], [2.447, 9.092, 3.142], [4.994, 2.779, 0.151], [9.483, 2.079, 0.273], [0.664, 10.412, 5.446], [9.317, 9.408, 7.623]]}}, "run_times": ["a learned potential's quench at 7 K/ps in LAMMPS, 4 melts to a run, 4 runs (400 atoms): 3,552 to 3,651 s each on 4 vCPUs (AMD EPYC).", "a learned potential's quench of 6 small cells in LAMMPS (81 atoms): 199 s on 4 vCPUs (AMD EPYC).", "r²SCAN relaxation, 6 runs (79 to 81 atoms): 34 to 63 s each on 16 vCPUs (Intel Xeon).", "r²SCAN single point, 6 runs (79 to 81 atoms): 8 to 12 s each on 16 vCPUs (Intel Xeon).", "HSE06 single point, 6 runs (79 to 81 atoms): 26 to 40 s each on 16 vCPUs (Intel Xeon)."]}